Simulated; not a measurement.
{"series": "Pairs of an interstitial C with a defect between the sites in diamond, at the charge +1", "what_changes": "the partner", "about": "These values are gathered from the members' own records, and the series may have further members that aren't given here. A pair of members is compared in the methods that have both. The methods disagree on it if two put it in opposite orders, each by more than any stated margin, and it's otherwise too close to tell if one is within that margin. Signs are counted likewise. A percentage is null where the mean size is within the margin. Agreement between methods doesn't show that they're right.", "quantities": [{"quantity": "the relaxation volume with the Fermi level tied to the conduction band's edge, in Å³", "methods_and_checks": ["Plane-wave PAW DFT, from supercells' stresses, with each method on its own lattice. Against measurements, and as a share of their mean size, HSE06 missed the volumes of 12 dopants in Si, Ge, GaAs and diamond by 20% on average, the pressure shifts of 16 levels in Si, Ge, GaAs and InP by 19%, and the traceless dipoles of 6 defects in Si and diamond by 26%, with every clear sign right. Most of those levels' shifts are largely the band's own. No other host was checked, and so no oxide or nitride."], "members": [{"member": "an interstitial C", "HSE06": 19.4, "DD-r²SCAN": 19.7, "r²SCAN": 20.1}, {"member": "an interstitial H", "HSE06": 13.2, "DD-r²SCAN": 13.4, "r²SCAN": 13.7}], "agreement": {"margin": 0.7, "all methods": {"on_each_member's_sign": {"agree": 2, "disagree": 0}, "on_each_pair's_order": {"agree": 1, "disagree": 0}}, "DD-r²SCAN against HSE06": {"on_each_member's_sign": {"agree": 2, "disagree": 0}, "on_each_pair's_order": {"agree": 1, "disagree": 0}, "mean_difference": 0.25, "mean_absolute_difference_as_percent_of_the_mean_size": 1.5, "mean_absolute_difference_in_changes_between_members_as_percent_of_their_mean_size": 1.6}, "r²SCAN against HSE06": {"on_each_member's_sign": {"agree": 2, "disagree": 0}, "on_each_pair's_order": {"agree": 1, "disagree": 0}, "mean_difference": 0.6, "mean_absolute_difference_as_percent_of_the_mean_size": 3.7, "mean_absolute_difference_in_changes_between_members_as_percent_of_their_mean_size": 3.2}}}]}